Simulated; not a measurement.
{"material": "P4₂/nmc Nb₄O₅(101) on P2₁/c GeS₂(001)", "family": "metals on semiconductors and insulators", "design": {"substrate": "GeS2", "film": "Nb4O5", "fit": 1}, "method": "One abrupt interface between two stoichiometric slabs in vacuum, at 0 K, with the film strained to the substrate. Indices are on the axes of each space group's standard setting. Each crystal was relaxed beforehand in r²SCAN+rVV10 in VASP. The learned potential PET-MAD ranked its faces and endings, and with D3 chose the arrangement, and but for magnetic metals and some other magnets set the film's thinning and inner displacements and each slab's far face, which DFT holds as they are. r²SCAN+rVV10 in our DFT code (PAW, 480 eV, dipole correction) relaxed up to 6 Å on each side of the interface, and the same atoms of each slab alone, for up to three pairs of endings. The values are those of the pair with the highest work of separation less the cost of its two cuts, which is the potential's less what the bare slabs gain in DFT. Band edges are those of the unstrained bulk crystals in HSE06, plus any spin–orbit shift from r²SCAN in VASP, lined up by the atoms' potentials in each slab's middle, and followed to the interface along any field there.", "check_against_measurements": {"summary": "The barriers were compared with published measurements on 249 pairs, whatever face was measured and with a pair's two barriers related by its measured gap, and were 0.45 eV off for electrons and 0.53 for holes (root mean square), with the largest misses on wide gaps. Their differences between two substrates under one metal beat predicting none, though for electrons only narrowly without the gaps of over 5 eV, but those between two metals on one substrate didn't: they were 0.44 eV off against 0.38, though 70% of those measured at 0.2 eV or more had the right sign. The works were compared with those of 62 pairs, mostly from liquid drops on ceramics or glass and then raised by 28% (the median by which the solid metals' calculated surface energies exceed their liquids' measured surface tensions), and were 0.76 J/m² too high on average, most of all on nitrides, SiC and diamond, and their differences were worse than predicting none (1.04 against 0.54 J/m²). The dipole is unchecked. Where two metals' barriers were calculated to differ by 0.65 eV or more, the measured difference was typically a third of that, so a ranking of metals is the calculation's, and may not hold in real contacts. The 25 electron barriers that were calculated at 0.6 eV or less, with 1.5 eV or more for holes, were 0.5 eV too low on average. About a fifth of the library was added after this comparison: most of its magnets, ordered alloys and semimetals, every crystal of over 24 atoms, and those with Pr, Nd or a noble gas. Eleven electron barriers with those metals, seven of them Cr's, were then 0.77 eV off, or 0.43 without Cr on BN, which was 2.2 eV too low. Three more were stopped unfinished.", "properties": {"electron barrier": {"bar": "missed, with an error in a change of substrate of 0.63 eV, against a bar of 0.40 and 1.31 for predicting no change", "least_change_taken_as_resolved": "0.65 eV"}, "hole barrier": {"bar": "missed, with an error in a change of substrate of 0.80 eV, against a bar of 0.40 and 1.71 for predicting no change", "least_change_taken_as_resolved": "0.8 eV"}}, "failed": {"a barrier's change between two metals on one substrate": "an error of 0.44 eV, against a bar of 0.40 and 0.38 for predicting no change", "work of separation": "an error in a change of 1.04 J/m², against a bar of 0.45 and 0.54 for predicting no change"}}, "known_limit": "Against measurements of liquid metals on crystals with a gap, this method's works of separation did worse than predicting no change. They are those of ideal, clean faces, and can be many times the measured ones, above all on diamond, SiC and nitrides.", "warnings": ["Only those faces of GeS₂ that have small cells were tried, so it may have one of lower energy.", "Nothing tests how far the two crystals would react in time, or whether this interface could be grown. Other faces, endings or oxygen contents can give very different values."], "caution": "Some of these results are doubtful; see the notes after them.", "substrate": {"formula": "GeS2", "space_group": "P2_1/c", "lattice_lengths_A": [6.717, 16.117, 11.461], "face": "(001)", "cells_in_the_ending": 1, "outer_planes_before_relaxing": "S₅, S at 0.5 Å, Ge₄S₂ at 1.3 Å, Ge₄S₂ at 2.2 Å", "on_the_relaxed_bare_face": "each element's outermost atom lies at a depth of 0.0 Å for S and 1.3 Å for Ge", "hse06_gap_eV": 3.46, "r2scan_rvv10_gap_without_spin_orbit_coupling_eV": 2.72, "spin_orbit_coupling_included": true, "bare_ionisation_energy_eV": 7.13, "bare_electron_affinity_eV": 3.67}, "film": {"formula": "Nb4O5", "space_group": "P4_2/nmc", "lattice_lengths_A": [6.645, 6.645, 4.8], "face": "(101)", "cells_in_the_ending": 1, "outer_planes_before_relaxing": "Nb, O₄ at 0.8 Å, Nb₂ at 1.1 Å, Nb at 1.6 Å (the cut goes through a plane of Nb₂, and leaves it partly filled, with Nb)", "on_the_relaxed_bare_face": "each element's outermost atom lies at a depth of 0.0 Å for Nb and 0.4 Å for O", "note": "The lattice lengths are the unstrained crystal's, and the bare levels the strained film's.", "bare_work_function_eV": 3.28}, "fit": "2 cells of Nb₄O₅(101) on 1 of GeS₂(001), with [010] along [100], in 108.3 Å² and 204 atoms; the film is strained by +1.1% and −1.7% in the plane and +0.3% along its normal", "values": {"electron_barrier_eV": 1.42, "hole_barrier_eV": 2.04, "work_of_separation_J_per_m2": 1.44, "shortest_distance_across_A": 2.32, "interface_dipole_eV": -1.8}, "standard_errors": {"work_of_separation_J_per_m2": 0.06, "electron_barrier_eV": 0.2, "hole_barrier_eV": 0.2, "interface_dipole_eV": 0.08, "shortest_distance_across_A": 0.03}, "definitions": {"electron_barrier_eV": "The substrate's conduction edge less the Fermi level.", "hole_barrier_eV": "The Fermi level less the substrate's valence edge.", "work_of_separation_J_per_m2": "The energy to part the interface into two relaxed slabs, with the film still strained.", "shortest_distance_across_A": "The shortest distance between an atom of the substrate and one of the film.", "interface_dipole_eV": "How far joining raises the film's levels against the substrate's, from where a common vacuum level puts them.", "standard_errors": "Rough allowances for tied endings, a field in a slab, charge in r²SCAN's bands or a semimetal's gap on the k-mesh. They aren't statistical, and leave out the method's own error."}, "search": ["the learned potential PET-MAD, with D3's dispersion, relaxed 32 placings of 2 pairs of endings, and has a work of separation of 1.55 J/m² for this one", "GeS₂ ends, before relaxing and in one cell of its face, in S₅, S at 0.5 Å, Ge₄S₂ at 1.3 Å, Ge₄S₂ at 2.2 Å", "Nb₄O₅ ends, before relaxing and in one cell of its face, in Nb, O₄ at 0.8 Å, Nb₂ at 1.1 Å, Nb at 1.6 Å (the cut goes through a plane of Nb₂, and leaves it partly filled, with Nb)"], "other_endings": ["in the same DFT with Nb₄O₅ ending in O, Nb at 0.4 Å, Nb₂ at 0.8 Å, O₄ at 1.1 Å (the cut goes through a plane of O₂, and leaves it partly filled, with O), which ranks 0.00 J/m² behind: electron barrier 1.83 eV, hole barrier 1.63 eV, dipole −1.97 eV and work of separation 1.32 J/m², with a bare work function of 3.53 eV for Nb₄O₅ and Nb–S nearest across (its joined cell's furthest atom, of S, moved 1.82 Å; less sure, for a rearranged joined cell and the start of a reaction or of mixing)", "another pair of endings ties with the first, in this ranking or in the potential's alone, so its values could have come first"], "bonding": "shortest distance across 2.32 Å (Nb–S, the film's atom first); contacts within 1.17 times their covalent radii and 0.7 Å of both atoms' shortest: Nb–S 9.2 per nm² at 2.32–2.79 Å", "structure": {"cell_A": [[6.717, 0.0, 0.0], [0.0, 16.117, 0.0], [0.0, 0.0, 48.0]], "symbols": "S S S S S S S Ge S Ge Ge Ge Ge Ge Ge S Ge S S S S S S S S S S S S S S Ge S Ge Ge Ge Ge Ge Ge S Ge S S S S S S S S S S S S S S Ge S Ge Ge Ge Ge Ge Ge S Ge S S S S S S S S S S S S S S Ge S Ge Ge Ge Ge Ge Ge S Ge S S S S S S S Nb O O O O Nb Nb Nb O O Nb Nb Nb O O O O Nb Nb O O O O Nb Nb Nb O O Nb Nb Nb O O O O Nb Nb O O O O Nb Nb Nb O O Nb Nb Nb O O O O Nb Nb O O O O Nb Nb Nb O O Nb Nb Nb O O O O Nb Nb O O O O Nb Nb Nb O O Nb Nb Nb O O O O Nb Nb O O O O Nb Nb Nb O O Nb Nb Nb O O O O Nb", "substrate_atoms": 96, "positions_from_the_learned_potential_A": [[4.19, 5.24, 7.38], [0.81, 5.28, 7.39], [2.17, 1.76, 7.54], [5.54, 8.61, 7.67], [1.5, 14.32, 7.74], [4.84, 12.15, 7.82], [4.79, 15.66, 8.66], [2.59, 16.02, 8.69], [1.43, 10.85, 8.73], [2.5, 5.55, 8.79], [5.95, 10.47, 8.8], [5.85, 4.9, 8.81], [1.46, 12.94, 9.48], [1.34, 2.41, 9.51], [4.8, 13.6, 9.49], [5.87, 2.81, 9.57], [4.72, 7.97, 9.65], [2.52, 7.59, 9.69], [2.47, 4.09, 10.45], [5.81, 6.24, 10.57], [1.76, 0.55, 10.66], [5.15, 9.83, 10.78], [6.5, 13.31, 10.88], [3.11, 13.29, 10.9], [4.13, 2.71, 13.18], [0.73, 2.72, 13.2], [2.06, 6.24, 13.27], [5.47, 15.53, 13.45], [1.42, 9.82, 13.47], [4.75, 11.99, 13.63], [4.7, 8.47, 14.36], [2.5, 8.1, 14.41], [1.36, 13.26, 14.51], [2.43, 2.44, 14.58], [5.88, 13.65, 14.59], [5.77, 3.1, 14.61], [1.38, 11.16, 15.23], [1.26, 5.59, 15.26], [4.72, 10.5, 15.27], [5.79, 5.2, 15.34], [4.64, 0.04, 15.44], [2.45, 0.41, 15.49], [2.4, 3.93, 16.22], [5.72, 1.76, 16.38], [1.68, 7.47, 16.39], [5.08, 14.3, 16.58], [6.42, 10.77, 16.65], [3.02, 10.77, 16.67], [4.04, 5.35, 18.91], [0.64, 5.34, 18.93], [1.98, 1.82, 19.0], [5.38, 8.65, 19.18], [1.33, 14.36, 19.2], [4.66, 12.19, 19.36], [4.61, 15.71, 20.09], [2.42, 16.08, 20.14], [1.27, 10.92, 20.24], [2.34, 5.62, 20.31], [5.8, 10.52, 20.32], [5.68, 4.96, 20.34], [1.29, 13.01, 20.96], [1.18, 2.46, 20.99], [4.63, 13.68, 21.0], [5.7, 2.86, 21.07], [4.56, 8.02, 21.17], [2.36, 7.65, 21.22], [2.31, 4.13, 21.95], [5.64, 6.3, 22.11], [1.59, 0.59, 22.12], [5.0, 9.88, 22.31], [6.33, 13.4, 22.38], [2.93, 13.41, 22.4], [3.99, 2.25, 24.53], [0.52, 2.95, 24.45], [1.48, 6.5, 24.66], [4.69, 15.13, 25.42], [1.17, 9.9, 25.0], [4.55, 11.41, 25.39], [4.7, 7.9, 25.32], [2.49, 7.89, 26.34], [0.49, 13.33, 27.11], [2.21, 2.18, 25.74], [5.08, 13.23, 26.52], [5.63, 2.14, 26.18], [1.91, 11.11, 26.95], [0.71, 4.84, 25.8], [5.88, 9.62, 26.01], [5.56, 4.42, 26.99], [3.49, 15.67, 27.27], [1.46, 0.24, 26.6], [2.24, 3.95, 27.2], [3.93, 1.52, 28.54], [0.59, 6.48, 28.41], [3.67, 13.64, 28.25], [0.11, 9.79, 28.08], [3.7, 9.79, 28.59], [3.84, 3.92, 40.62], [5.42, 4.9, 40.22], [5.66, 0.8, 40.12], [2.0, 0.8, 40.12], [2.25, 4.9, 40.23], [1.79, 6.91, 39.64], [5.88, 6.91, 39.64], [3.84, 1.53, 39.35], [0.48, 3.37, 38.77], [3.84, 7.22, 39.27], [0.48, 1.26, 38.75], [2.36, 3.95, 38.27], [5.31, 3.95, 38.27], [5.74, 5.9, 37.84], [5.24, 1.87, 37.88], [2.43, 1.87, 37.89], [1.93, 5.9, 37.83], [0.48, 7.18, 37.04], [3.84, 6.45, 37.03], [5.27, 15.77, 36.22], [5.74, 3.69, 36.23], [1.93, 3.69, 36.23], [2.4, 15.77, 36.23], [1.85, 1.61, 35.9], [5.82, 1.61, 35.9], [3.84, 4.31, 35.46], [0.48, 6.23, 35.08], [3.84, 2.16, 35.13], [0.48, 4.08, 34.76], [2.47, 6.77, 34.3], [5.21, 6.77, 34.3], [5.74, 0.68, 33.98], [5.28, 4.68, 33.98], [2.4, 4.68, 33.98], [1.93, 0.68, 33.99], [0.49, 1.93, 33.2], [3.84, 1.21, 33.11], [5.29, 2.47, 32.35], [5.81, 6.49, 32.31], [1.88, 6.49, 32.32], [2.4, 2.47, 32.34], [1.91, 4.42, 31.94], [5.75, 4.42, 31.93], [3.87, 7.1, 31.51], [0.5, 1.01, 31.24], [3.84, 4.97, 31.43], [0.49, 6.8, 30.78], [2.44, 1.4, 30.49], [5.28, 1.37, 30.53], [5.69, 3.43, 30.07], [5.32, 7.57, 30.14], [2.39, 7.56, 30.18], [1.93, 3.41, 30.1], [0.46, 4.31, 29.23], [3.84, 11.97, 40.62], [5.42, 12.96, 40.22], [5.66, 8.86, 40.12], [2.0, 8.85, 40.12], [2.25, 12.96, 40.23], [1.79, 14.97, 39.64], [5.88, 14.97, 39.64], [3.84, 9.58, 39.35], [0.48, 11.43, 38.77], [3.84, 15.27, 39.27], [0.48, 9.32, 38.75], [2.36, 12.01, 38.27], [5.31, 12.01, 38.27], [5.74, 13.96, 37.84], [5.24, 9.93, 37.88], [2.43, 9.93, 37.89], [1.93, 13.96, 37.83], [0.48, 15.24, 37.04], [3.84, 14.51, 37.03], [5.27, 7.71, 36.22], [5.74, 11.75, 36.23], [1.93, 11.75, 36.23], [2.4, 7.71, 36.23], [1.85, 9.67, 35.9], [5.82, 9.67, 35.9], [3.84, 12.37, 35.46], [0.48, 14.29, 35.08], [3.84, 10.21, 35.13], [0.48, 12.14, 34.78], [2.48, 14.84, 34.33], [5.2, 14.84, 34.33], [5.75, 8.74, 33.99], [5.27, 12.74, 34.01], [2.39, 12.75, 34.01], [1.93, 8.74, 33.99], [0.48, 9.98, 33.19], [3.85, 9.27, 33.13], [5.29, 10.49, 32.28], [5.76, 14.58, 32.36], [1.91, 14.57, 32.36], [2.4, 10.52, 32.35], [1.91, 12.49, 32.0], [5.73, 12.5, 32.01], [3.84, 15.16, 31.48], [0.47, 8.99, 31.27], [3.82, 13.02, 31.51], [0.49, 14.82, 30.93], [2.42, 9.47, 30.51], [5.27, 9.53, 30.37], [5.65, 11.63, 30.13], [5.43, 15.57, 30.11], [2.27, 15.59, 30.08], [1.87, 11.52, 30.15], [0.44, 12.55, 29.49]], "relaxed_positions_A": [[4.19, 5.24, 7.38], [0.81, 5.28, 7.39], [2.17, 1.76, 7.54], [5.54, 8.61, 7.67], [1.5, 14.32, 7.74], [4.84, 12.15, 7.82], [4.79, 15.66, 8.66], [2.59, 16.02, 8.69], [1.43, 10.85, 8.73], [2.5, 5.55, 8.79], [5.95, 10.47, 8.8], [5.85, 4.9, 8.81], [1.46, 12.94, 9.48], [1.34, 2.41, 9.51], [4.8, 13.6, 9.49], [5.87, 2.81, 9.57], [4.72, 7.97, 9.65], [2.52, 7.59, 9.69], [2.47, 4.09, 10.45], [5.81, 6.24, 10.57], [1.76, 0.55, 10.66], [5.15, 9.83, 10.78], [6.5, 13.31, 10.88], [3.11, 13.29, 10.9], [4.13, 2.71, 13.18], [0.73, 2.72, 13.2], [2.06, 6.24, 13.27], [5.47, 15.53, 13.45], [1.42, 9.82, 13.47], [4.75, 11.99, 13.63], [4.7, 8.47, 14.36], [2.5, 8.1, 14.41], [1.36, 13.26, 14.51], [2.43, 2.44, 14.58], [5.88, 13.65, 14.59], [5.77, 3.1, 14.61], [1.38, 11.16, 15.23], [1.26, 5.59, 15.26], [4.72, 10.5, 15.27], [5.79, 5.2, 15.34], [4.64, 0.04, 15.44], [2.45, 0.41, 15.49], [2.4, 3.93, 16.22], [5.72, 1.76, 16.38], [1.68, 7.47, 16.39], [5.08, 14.3, 16.58], [6.42, 10.77, 16.65], [3.02, 10.77, 16.67], [4.04, 5.35, 18.91], [0.64, 5.34, 18.93], [1.98, 1.82, 19.0], [5.38, 8.65, 19.18], [1.33, 14.36, 19.2], [4.66, 12.19, 19.36], [4.61, 15.71, 20.09], [2.42, 16.08, 20.14], [1.27, 10.92, 20.24], [2.34, 5.62, 20.31], [5.8, 10.52, 20.32], [5.68, 4.96, 20.34], [1.29, 13.01, 20.96], [1.18, 2.46, 20.99], [4.63, 13.68, 21.0], [5.7, 2.86, 21.07], [4.56, 8.02, 21.17], [2.36, 7.65, 21.22], [2.31, 4.13, 21.95], [5.64, 6.3, 22.11], [1.59, 0.59, 22.12], [5.0, 9.88, 22.31], [6.33, 13.4, 22.38], [2.93, 13.41, 22.4], [3.93, 2.25, 24.55], [0.49, 3.12, 24.52], [1.39, 6.63, 24.69], [4.49, 15.14, 25.38], [0.82, 10.15, 24.74], [4.29, 11.47, 25.27], [4.5, 7.95, 25.24], [2.36, 8.06, 26.31], [0.34, 13.31, 26.92], [2.16, 2.3, 25.79], [4.89, 13.24, 26.45], [5.61, 2.24, 26.19], [1.73, 10.99, 26.74], [0.67, 5.05, 25.99], [5.65, 9.71, 25.88], [5.53, 4.49, 27.09], [3.37, 15.7, 27.26], [1.33, 0.41, 26.73], [2.3, 4.08, 27.19], [3.99, 1.52, 28.46], [0.79, 6.6, 28.21], [3.51, 13.65, 28.22], [-0.04, 9.71, 27.89], [3.77, 9.88, 28.62], [3.95, 3.88, 40.54], [5.53, 4.87, 40.14], [5.77, 0.77, 40.04], [2.11, 0.76, 40.04], [2.36, 4.87, 40.15], [1.9, 6.88, 39.56], [5.99, 6.88, 39.56], [3.94, 1.49, 39.28], [0.59, 3.34, 38.7], [3.95, 7.18, 39.19], [0.58, 1.23, 38.67], [2.47, 3.92, 38.2], [5.41, 3.92, 38.2], [5.85, 5.87, 37.76], [5.35, 1.84, 37.81], [2.54, 1.84, 37.81], [2.04, 5.87, 37.76], [0.59, 7.15, 36.97], [3.95, 6.42, 36.96], [5.38, 15.74, 36.15], [5.85, 3.66, 36.15], [2.04, 3.66, 36.15], [2.51, 15.74, 36.15], [1.96, 1.58, 35.83], [5.93, 1.58, 35.82], [3.94, 4.28, 35.38], [0.59, 6.2, 35.01], [3.95, 2.12, 35.05], [0.59, 4.03, 34.69], [2.57, 6.73, 34.22], [5.32, 6.73, 34.22], [5.86, 0.63, 33.91], [5.39, 4.64, 33.91], [2.5, 4.64, 33.92], [2.04, 0.63, 33.92], [0.59, 1.87, 33.12], [3.95, 1.14, 33.1], [5.35, 2.4, 32.28], [5.93, 6.43, 32.22], [1.98, 6.43, 32.22], [2.55, 2.4, 32.28], [2.01, 4.35, 31.89], [5.88, 4.34, 31.88], [3.98, 7.0, 31.43], [0.6, 0.97, 31.15], [3.95, 4.92, 31.47], [0.6, 6.68, 30.68], [2.52, 1.39, 30.42], [5.39, 1.36, 30.43], [5.85, 3.35, 30.02], [5.37, 7.55, 30.03], [2.56, 7.55, 30.1], [2.04, 3.37, 30.05], [0.59, 4.39, 29.24], [3.95, 11.94, 40.54], [5.53, 12.93, 40.14], [5.77, 8.83, 40.04], [2.11, 8.82, 40.04], [2.36, 12.93, 40.15], [1.9, 14.94, 39.56], [5.99, 14.94, 39.56], [3.94, 9.55, 39.28], [0.59, 11.4, 38.7], [3.95, 15.24, 39.19], [0.58, 9.29, 38.67], [2.47, 11.98, 38.2], [5.41, 11.98, 38.2], [5.85, 13.93, 37.76], [5.35, 9.9, 37.81], [2.54, 9.9, 37.81], [2.04, 13.93, 37.76], [0.59, 15.21, 36.97], [3.95, 14.48, 36.96], [5.38, 7.68, 36.15], [5.85, 11.72, 36.15], [2.04, 11.72, 36.15], [2.51, 7.68, 36.15], [1.96, 9.64, 35.83], [5.93, 9.64, 35.82], [3.94, 12.34, 35.38], [0.59, 14.26, 35.01], [3.95, 10.18, 35.05], [0.58, 12.09, 34.69], [2.58, 14.79, 34.25], [5.31, 14.79, 34.25], [5.87, 8.7, 33.91], [5.38, 12.69, 33.93], [2.5, 12.7, 33.93], [2.04, 8.7, 33.91], [0.59, 9.94, 33.11], [3.97, 9.19, 33.07], [5.37, 10.43, 32.19], [5.88, 14.53, 32.27], [2.0, 14.53, 32.28], [2.55, 10.48, 32.27], [2.02, 12.44, 31.92], [5.84, 12.44, 31.92], [3.94, 15.15, 31.37], [0.58, 8.98, 31.11], [3.93, 13.01, 31.48], [0.59, 14.8, 30.82], [2.45, 9.44, 30.48], [5.43, 9.5, 30.28], [5.87, 11.58, 30.06], [5.55, 15.55, 29.99], [2.34, 15.58, 29.98], [1.89, 11.47, 30.1], [0.58, 12.59, 29.32]], "largest_force_eV_per_A": 0.103}, "notes_on_the_results": {"warnings": ["The joined cell has rearranged, moving an atom of S in GeS₂ by 1.7 Å, and another search could end elsewhere.", "The crystals have begun to react or mix, and the values include that. These atoms have lost at least half of their shortest bonds to their own crystal, and are bonded to the other: 1 S of GeS₂ (from Ge to Nb)."]}, "run_times": ["structure search with the learned potential PET-MAD and D3 (204 atoms): 731 s on 16 vCPUs (AMD EPYC).", "r²SCAN+rVV10 potentials and edges of a bulk crystal in our DFT code (48 atoms): 17 s on 16 vCPUs (AMD EPYC).", "HSE06 band edges of a bulk crystal in our DFT code (48 atoms): 70 s on 60 vCPUs (Intel Xeon).", "r²SCAN+rVV10 relaxation of a slab in our DFT code, 6 runs (96 to 204 atoms): 60 to 3,859 s each on 16 vCPUs (AMD EPYC, Intel Xeon).", "r²SCAN+rVV10 single point of a slab in our DFT code, 2 runs (204 atoms): 203 to 214 s each on 60 vCPUs (AMD EPYC, Intel Xeon).", "r²SCAN+rVV10 single point of a slab in our DFT code, 3 runs (96 to 108 atoms): 75 to 247 s each on 16 vCPUs (AMD EPYC, Intel Xeon)."]}